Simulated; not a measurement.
{"series": "Single impacts of Ar at 15 eV on Si₀.₅Ge₀.₅(100), along the normal, aimed at point 1 of an evenly scattered sequence", "what_changes": "the surface's ending or coverage, and with it the atoms at the aim", "about": "These values are gathered from the members' own records, and the series may have further members that aren't given here. A pair of members is compared in the methods that have both. The methods disagree on it if two put it in opposite orders, each by more than any stated margin, and it's otherwise too close to tell if one is within that margin. Signs are counted likewise. A percentage is null where the mean size is within the margin. Agreement between methods doesn't show that they're right.", "quantities": [{"quantity": "the share of its energy that the projectile takes away, in %", "methods_and_checks": ["Each value is from one trajectory of a neutral atom into a slab at rest, by Born–Oppenheimer dynamics in VASP in the functional that is named. It hasn't been checked against measurements. The periodic cells are small, which can change what leaves and the damage. Such cells were tested against much larger ones with Ar, on a learned potential. Where either cell lost an atom off its top, both lost as many in about 70%. The counts of broken bonds differed by 28% of their mean. Bonds are judged by distance."], "members": [{"member": "Si₀.₅Ge₀.₅(100)-(2×1), with one Cl on each dimer atom", "note": "In r²SCAN: The Ar is reflected, and keeps 3.56 eV (23.8% of its energy). Nothing else leaves within 336 fs. No bond is left broken or new.", "r²SCAN": 23.8}, {"member": "bare Si₀.₅Ge₀.₅(100), with buckled dimers (p(2×2))", "note": "In r²SCAN: The Ar is reflected, and keeps 3.53 eV (23.5% of its energy). Nothing else leaves within 547 fs. Once relaxed, the slab's remaining atoms are within 1 Å of their places, and no bond between them is broken or new.", "r²SCAN": 23.5}]}, {"quantity": "the projectile's greatest depth beneath the top layer of Si and Ge atoms, in Å", "methods_and_checks": ["Each value is from one trajectory of a neutral atom into a slab at rest, by Born–Oppenheimer dynamics in VASP in the functional that is named. It hasn't been checked against measurements. That layer's height is the one above which the slab at rest has about one such atom per 30 Å²."], "members": [{"member": "Si₀.₅Ge₀.₅(100)-(2×1), with one Cl on each dimer atom", "note": "Its highest Si, which is bonded to 3 Ge and 1 Cl, lies 0.0 Å above that layer, and its highest atom of any kind 2.1 Å.", "r²SCAN": -3.24}, {"member": "bare Si₀.₅Ge₀.₅(100), with buckled dimers (p(2×2))", "note": "Its highest Ge, which is bonded to 2 Ge and 1 Si, lies 0.9 Å above that layer, and its highest atom of any kind 0.9 Å."}]}, {"quantity": "the greatest kinetic energy of any of the slab's atoms, in eV", "methods_and_checks": ["Each value is from one trajectory of a neutral atom into a slab at rest, by Born–Oppenheimer dynamics in VASP in the functional that is named. It hasn't been checked against measurements."], "members": [{"member": "Si₀.₅Ge₀.₅(100)-(2×1), with one Cl on each dimer atom", "r²SCAN": 8.91}, {"member": "bare Si₀.₅Ge₀.₅(100), with buckled dimers (p(2×2))", "r²SCAN": 7.73}]}, {"quantity": "the potential energy at the step with the greatest force on the projectile, in eV", "methods_and_checks": ["Single points in VASP on structures from one r²SCAN trajectory for each member, counted from the slab at rest and the projectile far away. All the methods share those structures, and what an impact leaves is partly chance, so their agreement doesn't make a jump between members a trend. No such energy has been checked against a measurement."], "members": [{"member": "Si₀.₅Ge₀.₅(100)-(2×1), with one Cl on each dimer atom", "r²SCAN": 7.63, "r²SCAN+rVV10": 7.54, "PBEsol": 7.05, "RPBE": 7.8, "HSE06": 7.6}, {"member": "bare Si₀.₅Ge₀.₅(100), with buckled dimers (p(2×2))", "r²SCAN": 7.33, "r²SCAN+rVV10": 7.18, "PBEsol": 6.82, "RPBE": 7.73}], "agreement": {"margin": 0.2, "all methods": {"on_each_member's_sign": {"agree": 2, "disagree": 0}, "on_each_pair's_order": {"agree": 0, "disagree": 0, "too_close_to_tell": 1}}, "r²SCAN+rVV10 against r²SCAN": {"on_each_member's_sign": {"agree": 2, "disagree": 0}, "on_each_pair's_order": {"agree": 1, "disagree": 0}, "mean_difference": -0.12, "mean_absolute_difference_as_percent_of_the_mean_size": 1.6, "mean_absolute_difference_in_changes_between_members_as_percent_of_their_mean_size": 20.0}, "PBEsol against r²SCAN": {"on_each_member's_sign": {"agree": 2, "disagree": 0}, "on_each_pair's_order": {"agree": 1, "disagree": 0}, "mean_difference": -0.545, "mean_absolute_difference_as_percent_of_the_mean_size": 7.3, "mean_absolute_difference_in_changes_between_members_as_percent_of_their_mean_size": 23.3}, "RPBE against r²SCAN": {"on_each_member's_sign": {"agree": 2, "disagree": 0}, "on_each_pair's_order": {"agree": 0, "disagree": 0, "too_close_to_tell": 1}, "mean_difference": 0.285, "mean_absolute_difference_as_percent_of_the_mean_size": 3.8, "mean_absolute_difference_in_changes_between_members_as_percent_of_their_mean_size": 76.7}}}]}